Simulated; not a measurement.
{"material": "amorphous As₁₄Ge₆Te₈₀", "family": "chalcogenide glasses", "design": {"Ge": 6, "As": 14, "Sb": 0, "Si": 0, "Ga": 0, "chalcogens": {"Te": 100}}, "nominal_atomic_percent": {"As": 14, "Ge": 6, "Te": 80.0}, "method": "One small cell of this glass, which a learned potential quenched from the melt. r²SCAN-D3 in the DFT code relaxed the atoms without spin, in a cell whose volume the potential had set, and HSE06 was run on the result. A gap lies between a cell's highest filled and lowest empty levels at Γ. The gap without tail states leaves about four orbitals per hundred atoms out of each band. The formation energy is from the elements' crystals, with no correction. The quench is many orders of magnitude faster than any real melt's, and the glass has no hydrogen or pores, so a deposited film may be denser or lighter. This composition may crystallise or unmix when it is really melted. In tests r²SCAN-D3 lowered the potential's resting cells by 20 to 75 meV/atom, so the potential's structures are approximate.", "check_against_measurements": "None of these values has been checked against measurements.", "atoms_in_the_cell": {"As": 12, "Ge": 4, "Te": 65}, "shows_crystalline_order": false, "formation_energy_ev_per_atom": 0.112, "r2scan_gap_ev": 0.2, "r2scan_gap_without_tail_states_ev": 0.925, "hse06_gap_ev": 0.311, "hse06_gap_without_tail_states_ev": 1.25, "relaxation": {"converged": true, "steps": 18, "energy_change_ev": -3.066, "largest_force_left_ev_per_angstrom": 0.052}, "structure_from_the_learned_potential": {"cubic_cell_side_angstrom": 14.14, "positions_angstrom": {"As": [[6.022, 13.045, 6.013], [1.878, 0.089, 7.101], [7.448, 4.958, 12.502], [3.444, 12.92, 12.027], [11.72, 6.133, 7.403], [12.422, 12.729, 7.11], [4.635, 6.199, 0.516], [7.672, 0.244, 2.837], [6.33, 1.459, 13.581], [9.089, 11.216, 6.902], [11.351, 10.75, 6.012], [0.282, 4.073, 8.132]], "Ge": [[11.298, 8.035, 0.378], [12.349, 11.311, 13.102], [0.334, 7.716, 5.637], [9.566, 3.6, 8.35]], "Te": [[3.705, 1.686, 1.447], [9.853, 2.969, 4.221], [0.426, 6.004, 1.345], [5.126, 10.231, 14.003], [7.832, 2.799, 2.243], [0.092, 3.639, 5.509], [1.8, 5.702, 4.829], [13.269, 6.912, 13.171], [6.307, 8.627, 11.271], [0.63, 8.032, 8.217], [9.147, 9.934, 9.236], [9.23, 6.361, 11.11], [11.913, 8.366, 8.778], [10.156, 9.891, 13.11], [8.453, 2.526, 12.353], [5.714, 4.571, 10.533], [9.426, 6.356, 1.156], [2.612, 3.429, 13.239], [1.498, 5.158, 11.218], [2.356, 13.343, 0.955], [0.521, 1.629, 12.813], [13.948, 11.105, 1.006], [4.706, 4.613, 2.654], [7.229, 2.299, 8.586], [4.068, 6.8, 11.248], [11.504, 13.769, 12.66], [1.64, 0.249, 10.679], [3.693, 8.132, 7.684], [13.273, 1.843, 8.998], [7.406, 12.202, 10.303], [3.813, 9.796, 5.465], [6.592, 8.517, 8.465], [2.588, 7.741, 1.129], [6.108, 4.62, 6.506], [3.541, 11.019, 10.165], [9.112, 5.824, 7.08], [11.522, 12.369, 9.64], [4.061, 11.485, 2.142], [2.009, 13.962, 4.496], [11.274, 2.133, 6.975], [3.924, 2.88, 6.169], [2.018, 9.338, 11.781], [9.187, 14.077, 9.361], [5.168, 0.29, 3.847], [10.914, 4.154, 0.31], [0.703, 11.9, 7.637], [4.34, 13.593, 7.951], [7.873, 9.335, 5.486], [13.312, 13.973, 4.362], [13.494, 1.034, 1.793], [8.401, 10.564, 3.034], [10.501, 12.248, 3.983], [1.256, 9.784, 4.353], [2.839, 3.691, 8.667], [6.322, 8.161, 1.318], [7.391, 13.396, 0.39], [10.897, 0.235, 1.153], [5.433, 0.385, 11.284], [12.082, 4.042, 2.836], [13.765, 10.693, 11.0], [6.126, 6.407, 4.305], [11.98, 7.261, 5.02], [7.855, 0.807, 6.101], [12.421, 9.245, 2.426], [10.938, 4.258, 10.521]]}}, "structure_relaxed_by_dft": {"cubic_cell_side_angstrom": 14.14, "positions_angstrom": {"As": [[6.144, 12.892, 5.808], [2.003, 13.957, 7.317], [7.278, 5.227, 12.27], [3.596, 13.387, 12.369], [11.794, 5.978, 7.253], [12.643, 12.668, 7.357], [4.171, 6.339, 0.211], [7.56, 0.404, 2.685], [6.058, 1.923, 13.381], [9.248, 11.173, 6.858], [11.599, 10.681, 6.211], [0.51, 4.053, 8.17]], "Ge": [[11.212, 7.937, 0.048], [12.275, 11.324, 13.192], [0.444, 7.681, 5.564], [9.593, 3.541, 8.145]], "Te": [[3.073, 1.453, 1.394], [10.118, 2.474, 4.169], [0.284, 6.009, 1.125], [5.196, 10.209, 13.545], [7.862, 3.01, 2.577], [0.105, 3.681, 5.545], [1.956, 5.606, 4.953], [13.279, 6.846, 12.915], [6.498, 8.411, 11.184], [0.493, 7.855, 8.234], [9.235, 10.314, 9.354], [9.154, 6.391, 10.824], [11.886, 8.016, 8.856], [10.007, 10.01, 13.073], [8.3, 2.815, 12.27], [5.52, 4.521, 10.442], [9.413, 6.143, 0.792], [2.513, 3.323, 12.957], [1.447, 5.19, 11.078], [2.229, 12.935, 1.334], [0.09, 1.948, 12.874], [13.714, 10.659, 1.137], [4.984, 4.625, 2.037], [7.248, 2.302, 8.089], [3.907, 6.791, 10.867], [11.474, 13.866, 12.981], [1.208, 13.934, 11.427], [3.688, 8.473, 7.997], [13.368, 1.864, 8.992], [7.505, 12.416, 10.277], [3.895, 9.724, 5.407], [6.589, 9.107, 8.486], [2.349, 7.796, 1.475], [6.07, 4.59, 5.927], [3.479, 11.414, 10.558], [9.246, 5.72, 6.776], [11.734, 12.692, 9.901], [4.344, 11.259, 1.959], [2.111, 13.493, 4.693], [11.402, 1.959, 7.03], [3.973, 2.774, 5.97], [1.97, 9.813, 12.323], [9.534, 0.195, 9.928], [5.182, 0.324, 3.907], [11.045, 3.963, 0.468], [0.794, 11.713, 8.065], [4.511, 13.365, 7.927], [8.17, 9.249, 5.38], [13.598, 0.175, 4.575], [13.924, 0.987, 1.772], [8.414, 11.257, 3.489], [11.185, 12.216, 4.076], [1.259, 9.977, 4.609], [2.932, 3.126, 8.508], [6.156, 8.021, 0.745], [7.015, 13.845, 0.216], [11.152, 0.332, 1.498], [5.345, 0.768, 11.086], [12.075, 4.149, 3.049], [13.579, 10.247, 11.192], [5.288, 6.52, 4.095], [12.084, 7.289, 4.971], [8.26, 0.207, 6.437], [11.78, 9.156, 2.31], [10.807, 4.198, 10.385]]}}, "run_times": ["a learned potential's quench at 0.5 K/ps in LAMMPS, 4 melts to a run, 4 runs (400 atoms): 4,090 to 6,691 s each on 4 vCPUs (AMD EPYC, Intel Xeon).", "a learned potential's quench of 6 small cells in LAMMPS (83 atoms): 323 s on 4 vCPUs (AMD EPYC).", "r²SCAN-D3 relaxation, 6 runs (77 to 83 atoms): 162 to 486 s each on 16 vCPUs (AMD EPYC, Intel Xeon).", "r²SCAN-D3 single point, 6 runs (77 to 83 atoms): 9 to 21 s each on 16 vCPUs (AMD EPYC, Intel Xeon).", "HSE06 single point, 6 runs (77 to 83 atoms): 25 to 51 s each on 16 vCPUs (AMD EPYC)."]}